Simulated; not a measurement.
{"material": "amorphous Sb₂₅As₁₄Ge₁₂S₂₉.₉Te₁₉.₁", "family": "chalcogenide glasses", "design": {"Ge": 12, "As": 14, "Sb": 25, "Si": 0, "Ga": 0, "chalcogens": {"S": 61, "Te": 39}}, "nominal_atomic_percent": {"Sb": 25, "As": 14, "Ge": 12, "S": 29.89, "Te": 19.11}, "method": "One small cell of this glass, which a learned potential quenched from the melt. r²SCAN-D3 in the DFT code relaxed the atoms without spin, in a cell whose volume the potential had set, and HSE06 was run on the result. A gap lies between a cell's highest filled and lowest empty levels at Γ. The gap without tail states leaves about four orbitals per hundred atoms out of each band. The formation energy is from the elements' crystals, with no correction. The quench is many orders of magnitude faster than any real melt's, and the glass has no hydrogen or pores, so a deposited film may be denser or lighter. This composition may crystallise or unmix when it is really melted. In tests r²SCAN-D3 lowered the potential's resting cells by 20 to 75 meV/atom, so the potential's structures are approximate.", "check_against_measurements": "None of these values has been checked against measurements.", "atoms_in_the_cell": {"As": 11, "Ge": 9, "S": 23, "Sb": 19, "Te": 15}, "shows_crystalline_order": false, "formation_energy_ev_per_atom": -0.084, "r2scan_gap_ev": 0.976, "r2scan_gap_without_tail_states_ev": 1.357, "hse06_gap_ev": 1.313, "hse06_gap_without_tail_states_ev": 1.702, "relaxation": {"converged": true, "steps": 22, "energy_change_ev": -2.899, "largest_force_left_ev_per_angstrom": 0.031}, "structure_from_the_learned_potential": {"cubic_cell_side_angstrom": 13.197, "positions_angstrom": {"As": [[6.077, 10.803, 12.312], [4.134, 0.131, 9.575], [10.293, 5.439, 9.734], [3.62, 13.153, 0.191], [3.57, 11.013, 12.181], [4.81, 10.786, 2.591], [6.643, 1.433, 11.976], [3.036, 12.577, 3.14], [4.202, 1.546, 11.628], [3.186, 2.947, 7.276], [5.864, 12.405, 1.0]], "Ge": [[6.134, 8.636, 3.184], [2.104, 3.626, 1.79], [10.128, 5.817, 12.108], [11.567, 7.576, 9.305], [12.17, 11.127, 12.73], [1.454, 8.828, 7.499], [1.048, 6.323, 7.64], [10.3, 2.501, 6.964], [4.06, 5.448, 3.479]], "S": [[8.567, 3.865, 7.387], [5.057, 6.945, 2.114], [9.831, 8.01, 12.402], [1.463, 11.353, 2.039], [11.748, 4.907, 0.148], [4.539, 4.337, 10.223], [4.301, 3.47, 2.353], [8.571, 6.337, 4.988], [0.487, 6.669, 9.827], [1.96, 4.194, 12.824], [4.041, 7.41, 11.857], [5.206, 10.699, 6.018], [11.268, 7.05, 3.103], [8.547, 10.01, 5.765], [0.276, 9.594, 11.746], [10.505, 2.686, 4.723], [0.896, 1.816, 2.258], [3.026, 1.917, 5.291], [12.331, 3.088, 7.747], [9.898, 0.382, 7.572], [12.796, 10.127, 7.962], [8.123, 8.657, 2.18], [0.025, 13.02, 5.194]], "Sb": [[6.95, 3.415, 10.17], [10.04, 0.332, 4.091], [1.38, 11.465, 10.474], [4.319, 5.063, 12.658], [2.256, 12.089, 5.703], [12.753, 6.927, 1.172], [12.325, 3.799, 10.133], [11.912, 9.557, 5.72], [6.526, 8.549, 5.855], [11.345, 0.145, 9.702], [9.019, 11.638, 0.994], [7.5, 4.115, 5.163], [6.885, 12.487, 10.388], [7.243, 11.924, 6.634], [7.34, 7.789, 12.3], [2.909, 9.562, 1.164], [0.579, 2.192, 4.73], [8.978, 6.335, 2.559], [4.4, 6.996, 9.46]], "Te": [[11.715, 6.809, 6.612], [4.995, 5.412, 5.967], [3.436, 9.861, 8.801], [1.35, 5.678, 3.316], [9.871, 11.381, 11.314], [10.071, 2.224, 11.042], [7.229, 0.471, 4.414], [7.738, 4.862, 12.773], [11.482, 10.634, 1.968], [5.509, 1.675, 7.912], [9.799, 1.095, 1.372], [1.764, 1.244, 8.836], [7.165, 7.583, 9.453], [1.548, 9.305, 4.891], [0.203, 0.218, 12.346]]}}, "structure_relaxed_by_dft": {"cubic_cell_side_angstrom": 13.197, "positions_angstrom": {"As": [[6.242, 10.717, 12.341], [4.503, 13.165, 9.521], [10.035, 5.554, 9.774], [3.677, 12.92, 0.053], [3.775, 10.832, 11.919], [4.723, 10.647, 2.373], [6.807, 1.289, 12.008], [3.119, 12.315, 3.129], [4.391, 1.393, 11.595], [3.639, 2.854, 6.966], [5.944, 12.308, 1.046]], "Ge": [[6.012, 9.118, 3.835], [1.882, 4.115, 1.764], [9.785, 5.698, 12.176], [11.702, 7.517, 9.498], [12.339, 10.919, 12.824], [1.196, 8.75, 7.414], [0.859, 6.235, 7.435], [10.629, 2.364, 6.617], [3.713, 6.049, 3.916]], "S": [[8.709, 3.394, 7.17], [5.281, 7.281, 2.708], [9.462, 7.795, 12.906], [1.479, 11.281, 1.938], [11.42, 4.805, 0.229], [4.094, 4.302, 9.901], [4.014, 4.234, 2.429], [8.067, 6.486, 5.227], [0.487, 6.191, 9.717], [1.624, 4.257, 12.752], [3.996, 7.055, 12.031], [5.534, 11.63, 6.638], [10.806, 6.856, 3.325], [8.686, 10.242, 6.681], [0.527, 9.302, 12.283], [10.934, 2.806, 4.423], [1.05, 2.113, 2.246], [3.484, 1.56, 5.118], [12.329, 3.429, 7.575], [10.653, 0.184, 6.865], [12.717, 10.348, 7.685], [8.035, 9.291, 2.877], [0.269, 13.069, 4.7]], "Sb": [[7.36, 3.335, 10.349], [10.415, 0.46, 3.716], [1.42, 11.593, 10.164], [4.047, 4.436, 12.331], [2.236, 11.9, 5.674], [11.981, 7.046, 1.188], [11.97, 3.746, 10.027], [11.666, 9.511, 5.644], [6.367, 9.364, 6.619], [12.096, 13.052, 9.787], [9.123, 11.89, 0.583], [7.761, 4.025, 5.006], [7.081, 12.405, 10.355], [7.922, 12.654, 6.853], [6.814, 7.617, 12.571], [2.668, 9.419, 0.767], [1.048, 2.186, 4.701], [8.436, 6.859, 2.786], [4.182, 6.835, 9.557]], "Te": [[11.455, 6.858, 6.764], [5.272, 4.851, 6.191], [3.317, 9.756, 8.458], [0.842, 6.127, 3.008], [10.231, 10.992, 11.23], [9.815, 1.877, 10.43], [7.626, 0.342, 4.189], [7.466, 4.649, 12.956], [11.212, 10.558, 1.938], [5.761, 1.644, 7.964], [10.153, 1.287, 0.94], [1.602, 0.885, 8.848], [6.941, 7.673, 9.766], [1.292, 9.285, 4.777], [0.194, 0.1, 12.358]]}}, "run_times": ["a learned potential's quench at 0.5 K/ps in LAMMPS, 4 melts to a run, 4 runs (399 to 401 atoms): 7,356 to 7,564 s each on 4 vCPUs (AMD EPYC).", "a learned potential's quench of 6 small cells in LAMMPS (77 atoms): 243 s on 4 vCPUs (AMD EPYC).", "r²SCAN-D3 relaxation, 6 runs (77 to 81 atoms): 142 to 279 s each on 16 vCPUs (AMD EPYC, Intel Xeon).", "r²SCAN-D3 single point, 6 runs (77 to 81 atoms): 8 to 13 s each on 16 vCPUs (AMD EPYC, Intel Xeon).", "HSE06 single point, 6 runs (77 to 81 atoms): 26 to 48 s each on 16 vCPUs (AMD EPYC, Intel Xeon)."]}